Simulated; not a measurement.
{"series": "Thermal ALD from Rh(C2H4)2(acac) and Al(CH3)3", "what_changes": "the film or its face", "about": "These values are gathered from the members' own records, and the series may have further members that aren't given here. A pair of members is compared in the methods that have both. The methods disagree on it if two put it in opposite orders, each by more than any stated margin, and it's otherwise too close to tell if one is within that margin. Signs are counted likewise. A percentage is null where the mean size is within the margin. Agreement between methods doesn't show that they're right.", "quantities": [{"quantity": "the lowest temperature at which one dose of the precursor by itself leaves a C atom a nm² in broken ligands, in K", "methods_and_checks": ["Our own mean-field simulations of thermal ALD on one face of the film, every 25 °C from 50 to 650 °C, with rate constants from plane-wave DFT: rev-vdW-DF2's structures and vibrations, and each functional's single points. Doses are 10 Pa of the precursor for 2 s and 100 Pa of each co-reactant for 10 s. optB88-vdW is close kin to rev-vdW-DF2, and RPBE has no dispersion, which can give a molecule a false barrier to landing. The model has only the film's own surface and buries free carbon only where a quantity says so, so it can miss the decomposition that ends a real window. It assumes that by-products never return, so that an uphill cycle can run, that a dose of Si or B limits itself, and that just one layer of a compound film can react in a cycle, and mixes freely. It also assumes that H and a co-reactant's own species don't crowd the precursor's, though in DFT's layers they do. Many windows rest on that, so a note gives rev-vdW-DF2's value with shared crowding where it differs. Each cycle has its own list of steps, whose choice can change a carbon-bearing precursor's growth hundreds of times, and decide whether there is any. A full layer can jam, since a step's products need their whole size in it, which can give a false lack of growth. Growth can be very sensitive to those sizes: making one residue 7% smaller cut one cycle's a hundredfold, and giving fragments that differ only in H their own sizes, in place of one, moved some onsets by over 200 K, in several functionals alike. Growth counts as the film's where it's near its composition, the precursor doesn't go on depositing with its residues, and no one foreign solid stays favoured, with over one atom a nm² of its foreign elements on the face, through all the doses (in unlimited growth, the precursor's) of the last cycle, or of most of the last ones where they swing. One usually is after some dose, so a real film may be impure. Growth doesn't count as self-limited where a longer dose of the precursor, or of a co-reactant with Al or Zn, was found to raise the deposit steeply, to several layers. All four functionals put every checked deposition from a halide, a carbonyl or RuO4 too far uphill, by about half of its enthalpy's mean size, so a lack of growth, or etching, may be false even where they agree. This model missed our pass mark against published processes (70% of each outcome right, and temperatures within 50 K, better than guessing their median and 75% in order). So did an earlier version, whose cases guided its changes. It ran at its own doses, on flat faces, and is fitted to no case, but wasn't built blind to any. Growth counted, self-limited or not, at any temperature that the paper tried, unless one foreign solid stayed favoured. The figures are rev-vdW-DF2's. Its new cases are too few for a pass. Of 6 processes that grew the metal, it grew it in 3, but all of those are just old cases with one more dose. In 6 that grew an oxide or a nitride, it grew no metal, but nothing else either. For 7 precursors, its temperatures of decomposition were a mean 219 K from the published ones (42% of the absolute temperature; +162 K with its sign), or 120 K (23%; +40 K) if their carbon can become graphite, against 85 K for guessing their median. Many of the published ones are only upper bounds, and one is disputed. On the old cases, which are no test of the changes, it grew the metal in 19 of the 24 that did (RPBE in 4, and rev-vdW-DF2 in 2 if every adsorbate crowds every other), and wrongly in 3 of the 11 that didn't. It was off by 78 K (16%; +58 K) in 18 lowest reported temperatures of growth, against 47 K for guessing, and by 267 K (50%; +255 K) in 8 of decomposition, or 126 K (24%; +37 K) with graphite, against 86 K. Temperatures outside 50 to 650 °C count as those ends, and without graphite 9 of the 15 precursors didn't decompose below 650 °C. Most of the processes that grew the metal burn the ligands of Ru, Rh or Ir, and none confirms the model's growth from a chloride, or of a silicide or an aluminide. The model also missed our pass mark on published processes for Co, Cu, Ni, Pt, W and four nitrides, with no silicide or aluminide among them. They were listed beforehand, but the model was then changed after runs on closely related cycles, and a few weren't calculated. In rev-vdW-DF2 it grew the metal in 13 of 15 that did (7 if every adsorbate crowds every other, and 4 in RPBE), though two of those were only a Cu precursor's own decomposition. The count stayed at 13 until more of nitrogen's steps were added, which made it 14, but that came after these results had been seen, so the gain is no test. It grew the metal in just 2 of 12 more that had been set aside as poorer tests. It grew a conducting nitride in 2 of 10 that did, and only from 450 °C. Of 28 that gave an oxide, another nitride or nothing, it wrongly grew the conductor in 11 (4 with that crowding), and nothing in 14. With O₂ or O₃ as the only co-reactant, all 12 processes of Co, Cu, Ni and W really gave oxides, but it gave the metal in 7. It was off by a mean 122 K (23% of the absolute temperature; +89 K with its sign) in 11 lowest reported temperatures of growth, most of all on the nitrides, against 79 K for guessing their median. In 11 temperatures of decomposition, many only bounds and none on Cu or Ni, it was off by 264 K (51%; +264 K), or 135 K (26%; +84 K) with graphite, against 66 K. Those figures count as 650 °C the 2 that didn't grow below that, and the 7 that didn't decompose (1 with graphite)."], "members": [{"member": "Rh(100)", "note": "None up to 923 K in RPBE. Perhaps lower in rev-vdW-DF2, r²SCAN+rVV10 and optB88-vdW. The precursor's carbon has no sink in the model's main runs, so any that stays shuts the face, and limits the growth by assumption. A lack of deposition by the precursor alone, or a window's upper end, is therefore no sign that it's stable. In the other limit, if its carbon can also become graphite with no barrier, which may be too easy, the precursor alone first goes on depositing at 175 °C in rev-vdW-DF2. Only bare C atoms and chains become graphite, so any other fragments can jam the face, and delay that by over 100 K. Near or below the simulated amounts of C*, DFT's layers rebuild the face or react, so their saturation is unsure, and a real face may go on reacting.", "rev-vdW-DF2": 323.0, "r²SCAN+rVV10": 323.0, "optB88-vdW": 323.0}, {"member": "Rh(111)", "note": "None up to 923 K in RPBE. Perhaps lower in rev-vdW-DF2, r²SCAN+rVV10 and optB88-vdW. The precursor's carbon has no sink in the model's main runs, so any that stays shuts the face, and limits the growth by assumption. A lack of deposition by the precursor alone, or a window's upper end, is therefore no sign that it's stable. In the other limit, if its carbon can also become graphite with no barrier, which may be too easy, the precursor alone first goes on depositing at 150 °C in rev-vdW-DF2. Only bare C atoms and chains become graphite, so any other fragments can jam the face, and delay that by over 100 K. Near or below the simulated amounts of CHC*, DFT's layers rebuild the face or react, so their saturation is unsure, and a real face may go on reacting.", "rev-vdW-DF2": 323.0, "r²SCAN+rVV10": 323.0, "optB88-vdW": 323.0}, {"member": "Rh(211)", "note": "None up to 923 K in RPBE. Perhaps lower in rev-vdW-DF2, r²SCAN+rVV10 and optB88-vdW. In the model all sites are alike, and each fragment and top has the best place that was found, so on this face every site can act as the step's edge, and the terraces have no paths of their own. The precursor's carbon has no sink in the model's main runs, so any that stays shuts the face, and limits the growth by assumption. A lack of deposition by the precursor alone, or a window's upper end, is therefore no sign that it's stable. In the other limit, if its carbon can also become graphite with no barrier, which may be too easy, the precursor alone first goes on depositing at 150 °C in rev-vdW-DF2. Only bare C atoms and chains become graphite, so any other fragments can jam the face, and delay that by over 100 K. Near or below the simulated amounts of C*, DFT's layers rebuild the face or react, so their saturation is unsure, and a real face may go on reacting.", "rev-vdW-DF2": 323.0, "r²SCAN+rVV10": 323.0, "optB88-vdW": 323.0}], "agreement": {"margin": 25.0, "all methods": {"on_each_member's_sign": {"agree": 3, "disagree": 0}, "on_each_pair's_order": {"agree": 0, "disagree": 0, "too_close_to_tell": 3}}, "r²SCAN+rVV10 against rev-vdW-DF2": {"on_each_member's_sign": {"agree": 3, "disagree": 0}, "on_each_pair's_order": {"agree": 0, "disagree": 0, "too_close_to_tell": 3}, "mean_difference": 0.0, "mean_absolute_difference_as_percent_of_the_mean_size": 0.0, "mean_absolute_difference_in_changes_between_members_as_percent_of_their_mean_size": null}, "optB88-vdW against rev-vdW-DF2": {"on_each_member's_sign": {"agree": 3, "disagree": 0}, "on_each_pair's_order": {"agree": 0, "disagree": 0, "too_close_to_tell": 3}, "mean_difference": 0.0, "mean_absolute_difference_as_percent_of_the_mean_size": 0.0, "mean_absolute_difference_in_changes_between_members_as_percent_of_their_mean_size": null}}}, {"quantity": "the lowest temperature at which the precursor by itself goes on depositing if its carbon can also become graphite with no barrier, in K", "methods_and_checks": ["Our own mean-field simulations of thermal ALD on one face of the film, every 25 °C from 50 to 650 °C, with rate constants from plane-wave DFT: rev-vdW-DF2's structures and vibrations, and each functional's single points. Doses are 10 Pa of the precursor for 2 s and 100 Pa of each co-reactant for 10 s. optB88-vdW is close kin to rev-vdW-DF2, and RPBE has no dispersion, which can give a molecule a false barrier to landing. The model has only the film's own surface and buries free carbon only where a quantity says so, so it can miss the decomposition that ends a real window. It assumes that by-products never return, so that an uphill cycle can run, that a dose of Si or B limits itself, and that just one layer of a compound film can react in a cycle, and mixes freely. It also assumes that H and a co-reactant's own species don't crowd the precursor's, though in DFT's layers they do. Many windows rest on that, so a note gives rev-vdW-DF2's value with shared crowding where it differs. Each cycle has its own list of steps, whose choice can change a carbon-bearing precursor's growth hundreds of times, and decide whether there is any. A full layer can jam, since a step's products need their whole size in it, which can give a false lack of growth. Growth can be very sensitive to those sizes: making one residue 7% smaller cut one cycle's a hundredfold, and giving fragments that differ only in H their own sizes, in place of one, moved some onsets by over 200 K, in several functionals alike. Growth counts as the film's where it's near its composition, the precursor doesn't go on depositing with its residues, and no one foreign solid stays favoured, with over one atom a nm² of its foreign elements on the face, through all the doses (in unlimited growth, the precursor's) of the last cycle, or of most of the last ones where they swing. One usually is after some dose, so a real film may be impure. Growth doesn't count as self-limited where a longer dose of the precursor, or of a co-reactant with Al or Zn, was found to raise the deposit steeply, to several layers. All four functionals put every checked deposition from a halide, a carbonyl or RuO4 too far uphill, by about half of its enthalpy's mean size, so a lack of growth, or etching, may be false even where they agree. This model missed our pass mark against published processes (70% of each outcome right, and temperatures within 50 K, better than guessing their median and 75% in order). So did an earlier version, whose cases guided its changes. It ran at its own doses, on flat faces, and is fitted to no case, but wasn't built blind to any. Growth counted, self-limited or not, at any temperature that the paper tried, unless one foreign solid stayed favoured. The figures are rev-vdW-DF2's. Its new cases are too few for a pass. Of 6 processes that grew the metal, it grew it in 3, but all of those are just old cases with one more dose. In 6 that grew an oxide or a nitride, it grew no metal, but nothing else either. For 7 precursors, its temperatures of decomposition were a mean 219 K from the published ones (42% of the absolute temperature; +162 K with its sign), or 120 K (23%; +40 K) if their carbon can become graphite, against 85 K for guessing their median. Many of the published ones are only upper bounds, and one is disputed. On the old cases, which are no test of the changes, it grew the metal in 19 of the 24 that did (RPBE in 4, and rev-vdW-DF2 in 2 if every adsorbate crowds every other), and wrongly in 3 of the 11 that didn't. It was off by 78 K (16%; +58 K) in 18 lowest reported temperatures of growth, against 47 K for guessing, and by 267 K (50%; +255 K) in 8 of decomposition, or 126 K (24%; +37 K) with graphite, against 86 K. Temperatures outside 50 to 650 °C count as those ends, and without graphite 9 of the 15 precursors didn't decompose below 650 °C. Most of the processes that grew the metal burn the ligands of Ru, Rh or Ir, and none confirms the model's growth from a chloride, or of a silicide or an aluminide. The model also missed our pass mark on published processes for Co, Cu, Ni, Pt, W and four nitrides, with no silicide or aluminide among them. They were listed beforehand, but the model was then changed after runs on closely related cycles, and a few weren't calculated. In rev-vdW-DF2 it grew the metal in 13 of 15 that did (7 if every adsorbate crowds every other, and 4 in RPBE), though two of those were only a Cu precursor's own decomposition. The count stayed at 13 until more of nitrogen's steps were added, which made it 14, but that came after these results had been seen, so the gain is no test. It grew the metal in just 2 of 12 more that had been set aside as poorer tests. It grew a conducting nitride in 2 of 10 that did, and only from 450 °C. Of 28 that gave an oxide, another nitride or nothing, it wrongly grew the conductor in 11 (4 with that crowding), and nothing in 14. With O₂ or O₃ as the only co-reactant, all 12 processes of Co, Cu, Ni and W really gave oxides, but it gave the metal in 7. It was off by a mean 122 K (23% of the absolute temperature; +89 K with its sign) in 11 lowest reported temperatures of growth, most of all on the nitrides, against 79 K for guessing their median. In 11 temperatures of decomposition, many only bounds and none on Cu or Ni, it was off by 264 K (51%; +264 K), or 135 K (26%; +84 K) with graphite, against 66 K. Those figures count as 650 °C the 2 that didn't grow below that, and the 7 that didn't decompose (1 with graphite)."], "members": [{"member": "Rh(100)", "note": "No temperature can be given in RPBE. The precursor's carbon has no sink in the model's main runs, so any that stays shuts the face, and limits the growth by assumption. A lack of deposition by the precursor alone, or a window's upper end, is therefore no sign that it's stable. In the other limit, if its carbon can also become graphite with no barrier, which may be too easy, the precursor alone first goes on depositing at 175 °C in rev-vdW-DF2. Only bare C atoms and chains become graphite, so any other fragments can jam the face, and delay that by over 100 K. Near or below the simulated amounts of C*, DFT's layers rebuild the face or react, so their saturation is unsure, and a real face may go on reacting.", "rev-vdW-DF2": 448.0, "r²SCAN+rVV10": 473.0, "optB88-vdW": 423.0}, {"member": "Rh(111)", "note": "No temperature can be given in RPBE. The precursor's carbon has no sink in the model's main runs, so any that stays shuts the face, and limits the growth by assumption. A lack of deposition by the precursor alone, or a window's upper end, is therefore no sign that it's stable. In the other limit, if its carbon can also become graphite with no barrier, which may be too easy, the precursor alone first goes on depositing at 150 °C in rev-vdW-DF2. Only bare C atoms and chains become graphite, so any other fragments can jam the face, and delay that by over 100 K. Near or below the simulated amounts of CHC*, DFT's layers rebuild the face or react, so their saturation is unsure, and a real face may go on reacting.", "rev-vdW-DF2": 423.0, "r²SCAN+rVV10": 448.0, "optB88-vdW": 423.0}, {"member": "Rh(211)", "note": "No temperature can be given in RPBE. In the model all sites are alike, and each fragment and top has the best place that was found, so on this face every site can act as the step's edge, and the terraces have no paths of their own. The precursor's carbon has no sink in the model's main runs, so any that stays shuts the face, and limits the growth by assumption. A lack of deposition by the precursor alone, or a window's upper end, is therefore no sign that it's stable. In the other limit, if its carbon can also become graphite with no barrier, which may be too easy, the precursor alone first goes on depositing at 150 °C in rev-vdW-DF2. Only bare C atoms and chains become graphite, so any other fragments can jam the face, and delay that by over 100 K. Near or below the simulated amounts of C*, DFT's layers rebuild the face or react, so their saturation is unsure, and a real face may go on reacting.", "rev-vdW-DF2": 423.0, "r²SCAN+rVV10": 448.0, "optB88-vdW": 423.0}], "agreement": {"margin": 25.0, "all methods": {"on_each_member's_sign": {"agree": 3, "disagree": 0}, "on_each_pair's_order": {"agree": 0, "disagree": 0, "too_close_to_tell": 3}}, "r²SCAN+rVV10 against rev-vdW-DF2": {"on_each_member's_sign": {"agree": 3, "disagree": 0}, "on_each_pair's_order": {"agree": 0, "disagree": 0, "too_close_to_tell": 3}, "mean_difference": 25.0, "mean_absolute_difference_as_percent_of_the_mean_size": 5.8, "mean_absolute_difference_in_changes_between_members_as_percent_of_their_mean_size": null}, "optB88-vdW against rev-vdW-DF2": {"on_each_member's_sign": {"agree": 3, "disagree": 0}, "on_each_pair's_order": {"agree": 0, "disagree": 0, "too_close_to_tell": 3}, "mean_difference": -8.33, "mean_absolute_difference_as_percent_of_the_mean_size": 1.9, "mean_absolute_difference_in_changes_between_members_as_percent_of_their_mean_size": null}}}, {"quantity": "the width of the film's window of self-limited growth up to 400 °C, in K (25 for each temperature in it)", "methods_and_checks": ["Our own mean-field simulations of thermal ALD on one face of the film, every 25 °C from 50 to 650 °C, with rate constants from plane-wave DFT: rev-vdW-DF2's structures and vibrations, and each functional's single points. Doses are 10 Pa of the precursor for 2 s and 100 Pa of each co-reactant for 10 s. optB88-vdW is close kin to rev-vdW-DF2, and RPBE has no dispersion, which can give a molecule a false barrier to landing. The model has only the film's own surface and buries free carbon only where a quantity says so, so it can miss the decomposition that ends a real window. It assumes that by-products never return, so that an uphill cycle can run, that a dose of Si or B limits itself, and that just one layer of a compound film can react in a cycle, and mixes freely. It also assumes that H and a co-reactant's own species don't crowd the precursor's, though in DFT's layers they do. Many windows rest on that, so a note gives rev-vdW-DF2's value with shared crowding where it differs. Each cycle has its own list of steps, whose choice can change a carbon-bearing precursor's growth hundreds of times, and decide whether there is any. A full layer can jam, since a step's products need their whole size in it, which can give a false lack of growth. Growth can be very sensitive to those sizes: making one residue 7% smaller cut one cycle's a hundredfold, and giving fragments that differ only in H their own sizes, in place of one, moved some onsets by over 200 K, in several functionals alike. Growth counts as the film's where it's near its composition, the precursor doesn't go on depositing with its residues, and no one foreign solid stays favoured, with over one atom a nm² of its foreign elements on the face, through all the doses (in unlimited growth, the precursor's) of the last cycle, or of most of the last ones where they swing. One usually is after some dose, so a real film may be impure. Growth doesn't count as self-limited where a longer dose of the precursor, or of a co-reactant with Al or Zn, was found to raise the deposit steeply, to several layers. All four functionals put every checked deposition from a halide, a carbonyl or RuO4 too far uphill, by about half of its enthalpy's mean size, so a lack of growth, or etching, may be false even where they agree. This model missed our pass mark against published processes (70% of each outcome right, and temperatures within 50 K, better than guessing their median and 75% in order). So did an earlier version, whose cases guided its changes. It ran at its own doses, on flat faces, and is fitted to no case, but wasn't built blind to any. Growth counted, self-limited or not, at any temperature that the paper tried, unless one foreign solid stayed favoured. The figures are rev-vdW-DF2's. Its new cases are too few for a pass. Of 6 processes that grew the metal, it grew it in 3, but all of those are just old cases with one more dose. In 6 that grew an oxide or a nitride, it grew no metal, but nothing else either. For 7 precursors, its temperatures of decomposition were a mean 219 K from the published ones (42% of the absolute temperature; +162 K with its sign), or 120 K (23%; +40 K) if their carbon can become graphite, against 85 K for guessing their median. Many of the published ones are only upper bounds, and one is disputed. On the old cases, which are no test of the changes, it grew the metal in 19 of the 24 that did (RPBE in 4, and rev-vdW-DF2 in 2 if every adsorbate crowds every other), and wrongly in 3 of the 11 that didn't. It was off by 78 K (16%; +58 K) in 18 lowest reported temperatures of growth, against 47 K for guessing, and by 267 K (50%; +255 K) in 8 of decomposition, or 126 K (24%; +37 K) with graphite, against 86 K. Temperatures outside 50 to 650 °C count as those ends, and without graphite 9 of the 15 precursors didn't decompose below 650 °C. Most of the processes that grew the metal burn the ligands of Ru, Rh or Ir, and none confirms the model's growth from a chloride, or of a silicide or an aluminide. The model also missed our pass mark on published processes for Co, Cu, Ni, Pt, W and four nitrides, with no silicide or aluminide among them. They were listed beforehand, but the model was then changed after runs on closely related cycles, and a few weren't calculated. In rev-vdW-DF2 it grew the metal in 13 of 15 that did (7 if every adsorbate crowds every other, and 4 in RPBE), though two of those were only a Cu precursor's own decomposition. The count stayed at 13 until more of nitrogen's steps were added, which made it 14, but that came after these results had been seen, so the gain is no test. It grew the metal in just 2 of 12 more that had been set aside as poorer tests. It grew a conducting nitride in 2 of 10 that did, and only from 450 °C. Of 28 that gave an oxide, another nitride or nothing, it wrongly grew the conductor in 11 (4 with that crowding), and nothing in 14. With O₂ or O₃ as the only co-reactant, all 12 processes of Co, Cu, Ni and W really gave oxides, but it gave the metal in 7. It was off by a mean 122 K (23% of the absolute temperature; +89 K with its sign) in 11 lowest reported temperatures of growth, most of all on the nitrides, against 79 K for guessing their median. In 11 temperatures of decomposition, many only bounds and none on Cu or Ni, it was off by 264 K (51%; +264 K), or 135 K (26%; +84 K) with graphite, against 66 K. Those figures count as 650 °C the 2 that didn't grow below that, and the 7 that didn't decompose (1 with graphite)."], "members": [{"member": "Rh(100)", "note": "The precursor's carbon has no sink in the model's main runs, so any that stays shuts the face, and limits the growth by assumption. A lack of deposition by the precursor alone, or a window's upper end, is therefore no sign that it's stable. In the other limit, if its carbon can also become graphite with no barrier, which may be too easy, the precursor alone first goes on depositing at 175 °C in rev-vdW-DF2. Only bare C atoms and chains become graphite, so any other fragments can jam the face, and delay that by over 100 K. Near or below the simulated amounts of C*, DFT's layers rebuild the face or react, so their saturation is unsure, and a real face may go on reacting.", "rev-vdW-DF2": 0.0, "r²SCAN+rVV10": 0.0, "optB88-vdW": 0.0, "RPBE": 0.0}, {"member": "Rh(111)", "note": "The precursor's carbon has no sink in the model's main runs, so any that stays shuts the face, and limits the growth by assumption. A lack of deposition by the precursor alone, or a window's upper end, is therefore no sign that it's stable. In the other limit, if its carbon can also become graphite with no barrier, which may be too easy, the precursor alone first goes on depositing at 150 °C in rev-vdW-DF2. Only bare C atoms and chains become graphite, so any other fragments can jam the face, and delay that by over 100 K. Near or below the simulated amounts of CHC*, DFT's layers rebuild the face or react, so their saturation is unsure, and a real face may go on reacting.", "rev-vdW-DF2": 0.0, "r²SCAN+rVV10": 0.0, "optB88-vdW": 0.0, "RPBE": 0.0}, {"member": "Rh(211)", "note": "In the model all sites are alike, and each fragment and top has the best place that was found, so on this face every site can act as the step's edge, and the terraces have no paths of their own. The precursor's carbon has no sink in the model's main runs, so any that stays shuts the face, and limits the growth by assumption. A lack of deposition by the precursor alone, or a window's upper end, is therefore no sign that it's stable. In the other limit, if its carbon can also become graphite with no barrier, which may be too easy, the precursor alone first goes on depositing at 150 °C in rev-vdW-DF2. Only bare C atoms and chains become graphite, so any other fragments can jam the face, and delay that by over 100 K. Near or below the simulated amounts of C*, DFT's layers rebuild the face or react, so their saturation is unsure, and a real face may go on reacting.", "rev-vdW-DF2": 0.0, "r²SCAN+rVV10": 0.0, "optB88-vdW": 0.0, "RPBE": 0.0}], "agreement": {"margin": 25.0, "all methods but RPBE": {"on_each_member's_sign": {"agree": 0, "disagree": 0, "too_close_to_tell": 3}, "on_each_pair's_order": {"agree": 0, "disagree": 0, "too_close_to_tell": 3}}, "all methods": {"on_each_member's_sign": {"agree": 0, "disagree": 0, "too_close_to_tell": 3}, "on_each_pair's_order": {"agree": 0, "disagree": 0, "too_close_to_tell": 3}}, "r²SCAN+rVV10 against rev-vdW-DF2": {"on_each_member's_sign": {"agree": 0, "disagree": 0, "too_close_to_tell": 3}, "on_each_pair's_order": {"agree": 0, "disagree": 0, "too_close_to_tell": 3}, "mean_difference": 0.0, "mean_absolute_difference_as_percent_of_the_mean_size": null, "mean_absolute_difference_in_changes_between_members_as_percent_of_their_mean_size": null}, "optB88-vdW against rev-vdW-DF2": {"on_each_member's_sign": {"agree": 0, "disagree": 0, "too_close_to_tell": 3}, "on_each_pair's_order": {"agree": 0, "disagree": 0, "too_close_to_tell": 3}, "mean_difference": 0.0, "mean_absolute_difference_as_percent_of_the_mean_size": null, "mean_absolute_difference_in_changes_between_members_as_percent_of_their_mean_size": null}, "RPBE against rev-vdW-DF2": {"on_each_member's_sign": {"agree": 0, "disagree": 0, "too_close_to_tell": 3}, "on_each_pair's_order": {"agree": 0, "disagree": 0, "too_close_to_tell": 3}, "mean_difference": 0.0, "mean_absolute_difference_as_percent_of_the_mean_size": null, "mean_absolute_difference_in_changes_between_members_as_percent_of_their_mean_size": null}}}]}